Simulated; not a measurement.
{"material": "P6₃/mmc MoS₂(0001) on I-42d CuInS₂(101)", "family": "junctions of semiconductors and insulators", "design": {"substrate": "CuInS2", "film": "MoS2", "fit": 1}, "method": "One abrupt interface between two stoichiometric slabs in vacuum, at 0 K, with the film strained to the substrate. Indices are on the axes of each space group's standard setting. Each crystal was relaxed beforehand in r²SCAN+rVV10 in VASP. The learned potential PET-MAD ranked its faces and endings, and with D3 chose the arrangement, and but for magnetic metals and some other magnets set the film's thinning and inner displacements and each slab's far face, which DFT holds as they are. r²SCAN+rVV10 in our DFT code (PAW, 480 eV, dipole correction) relaxed up to 6 Å on each side of the interface, and the same atoms of each slab alone, for up to three pairs of endings. The values are those of the pair with the highest work of separation less the cost of its two cuts, which is the potential's less what the bare slabs gain in DFT. Band edges are those of the unstrained bulk crystals in HSE06, plus any spin–orbit shift from r²SCAN in VASP, lined up by the atoms' potentials in each slab's middle, and followed to the interface along any field there.", "check_against_measurements": {"summary": "The valence offsets were compared with published measurements on 103 pairs, whatever face was measured, and the conduction offsets on 40, many of them derived from measured gaps. They were 0.91 and 0.93 eV off (root mean square). Half of the valence offsets were within 0.38 eV, but 19 missed by over 1 eV, and the worst by 3.9 eV. Sorted afterwards, those with a face that is said to be made neutral by a partly filled plane, or with a warning of a field, did no better than predicting no change, and those with a gap of over 6 eV were about 1.2 eV off. The work and the dipole are unchecked. About a fifth of the library was added after this comparison: most of its magnets, ordered alloys and semimetals, every crystal of over 24 atoms, and those with Pr, Nd or a noble gas.", "properties": {"valence offset": {"bar": "missed, with a mean error in a change of 0.92 eV, against a bar of 0.35 and 1.76 for predicting no change", "least_change_taken_as_resolved": "0.95 eV"}, "conduction offset": {"bar": "missed, with a mean error in a change of 0.70 eV, against a bar of 0.35 and 1.42 for predicting no change", "least_change_taken_as_resolved": "0.95 eV"}}}, "known_limit": "Our DFT code often warns that a k-mesh, which is shifted off Γ, lacks the crystal's symmetry. For 107 bulk crystals with that warning, the HSE06 gaps were within 0.1 eV of VASP's. Its effect on the slabs is untested.", "warnings": ["Nothing tests how far the two crystals would react in time, or whether this interface could be grown. Other faces, endings or oxygen contents can give very different values."], "substrate": {"formula": "CuInS2", "space_group": "I-42d", "lattice_lengths_A": [5.497, 5.497, 11.102], "face": "(101)", "cells_in_the_ending": 1, "outer_planes_before_relaxing": "Cu, S at 0.6 Å, Cu at 1.2 Å, S at 1.7 Å", "on_the_relaxed_bare_face": "each element's outermost atom lies at a depth of 0.0 Å for S, 0.6 Å for Cu and 2.1 Å for In", "hse06_gap_eV": 1.19, "r2scan_rvv10_gap_without_spin_orbit_coupling_eV": 0.36, "spin_orbit_coupling_included": true, "bare_ionisation_energy_eV": 5.9, "bare_electron_affinity_eV": 4.71}, "film": {"formula": "MoS2", "space_group": "P6_3/mmc", "lattice_lengths_A": [3.175, 3.175, 12.402], "face": "(0001)", "cells_in_the_ending": 1, "outer_planes_before_relaxing": "S, Mo at 1.6 Å", "on_the_relaxed_bare_face": "each element's outermost atom lies at a depth of 0.0 Å for S and 1.6 Å for Mo", "note": "The lattice lengths are the unstrained crystal's, and the bare levels the strained film's.", "hse06_gap_eV": 1.45, "r2scan_rvv10_gap_without_spin_orbit_coupling_eV": 1.01, "spin_orbit_coupling_included": true, "bare_ionisation_energy_eV": 5.67, "bare_electron_affinity_eV": 4.22}, "fit": "8 cells of MoS₂(0001) on 2 of CuInS₂(101), with [1-100] along [010], in 68.1 Å² and 176 atoms; the film is strained by +0.0% and −2.4% in the plane and +1.3% along its normal", "values": {"valence_offset_eV": -0.0, "conduction_offset_eV": 0.26, "work_of_separation_J_per_m2": 0.25, "shortest_distance_across_A": 2.3, "interface_dipole_eV": -0.23, "alignment": "between types I and II, as the two valence edges are nearly level"}, "standard_errors": {}, "definitions": {"valence_offset_eV": "The film's valence edge less the substrate's.", "conduction_offset_eV": "The film's conduction edge less the substrate's.", "work_of_separation_J_per_m2": "The energy to part the interface into two relaxed slabs, with the film still strained.", "shortest_distance_across_A": "The shortest distance between an atom of the substrate and one of the film.", "interface_dipole_eV": "How far joining raises the film's levels against the substrate's, from where a common vacuum level puts them."}, "search": ["the learned potential PET-MAD, with D3's dispersion, relaxed 32 placings of 2 pairs of endings, and has a work of separation of 0.30 J/m² for this one", "CuInS₂ ends, before relaxing and in one cell of its face, in Cu, S at 0.6 Å, Cu at 1.2 Å, S at 1.7 Å", "MoS₂ ends, before relaxing and in one cell of its face, in S, Mo at 1.6 Å"], "other_endings": ["in the same DFT with CuInS₂ ending in S, In at 0.8 Å, S at 1.4 Å, In at 2.0 Å, which ranks 0.03 J/m² behind: valence offset +0.29 eV, conduction offset +0.55 eV, dipole −0.01 eV and work of separation 0.23 J/m², with a bare ionisation energy of 5.98 eV for CuInS₂ and S–S nearest across (its joined cell's furthest atom, of In, moved 0.65 Å)"], "bonding": "shortest distance across 2.30 Å (S–Cu, the film's atom first); contacts within 1.17 times their covalent radii and 0.7 Å of both atoms' shortest: S–Cu 1.5 per nm² at 2.30 Å", "structure": {"cell_A": [[5.497, 0.0, 0.0], [0.0, 12.389, 0.0], [0.0, 0.0, 61.44]], "symbols": "S In S In S Cu S Cu S In S In S Cu S Cu S In S In S Cu S Cu S In S In S Cu S Cu S In S In S Cu S Cu S In S In S Cu S Cu S In S In S Cu S Cu S In S In S Cu S Cu S In S In S Cu S Cu S In S In S Cu S Cu S Mo S S Mo S S Mo S S Mo S S Mo S S Mo S S Mo S S Mo S S Mo S S Mo S S Mo S S Mo S S Mo S S Mo S S Mo S S Mo S S Mo S S Mo S S Mo S S Mo S S Mo S S Mo S S Mo S S Mo S S Mo S S Mo S S Mo S S Mo S S Mo S S Mo S S Mo S S Mo S", "substrate_atoms": 80, "positions_from_the_learned_potential_A": [[1.35, 5.67, 6.67], [3.14, 1.22, 7.96], [4.36, 3.29, 7.87], [2.77, 5.02, 8.54], [1.27, 0.83, 9.45], [5.39, 2.67, 9.81], [1.24, 4.46, 10.46], [2.77, 0.12, 11.06], [4.11, 1.92, 11.57], [2.75, 3.85, 12.32], [4.28, 5.71, 12.93], [0.0, 1.36, 13.55], [1.37, 3.29, 14.31], [0.0, 5.07, 14.78], [3.96, 0.73, 15.4], [2.75, 2.58, 16.01], [4.12, 4.37, 16.48], [0.0, 0.1, 17.24], [1.53, 1.95, 17.86], [0.0, 3.8, 18.47], [1.37, 5.73, 19.23], [2.75, 1.32, 19.71], [3.96, 3.17, 20.32], [2.75, 5.02, 20.94], [1.37, 0.61, 21.41], [0.0, 2.54, 22.17], [1.53, 4.39, 22.78], [2.75, 0.05, 23.4], [4.12, 1.97, 24.16], [2.75, 3.76, 24.63], [3.96, 5.61, 25.25], [0.01, 1.27, 25.85], [1.36, 3.06, 26.3], [5.49, 4.97, 27.11], [4.25, 0.63, 27.66], [2.69, 2.47, 28.33], [3.98, 4.51, 29.05], [0.34, 0.28, 29.17], [1.46, 1.82, 30.3], [5.49, 3.3, 29.94], [4.1, 11.86, 6.67], [0.39, 7.41, 7.96], [1.61, 9.48, 7.87], [0.02, 11.21, 8.54], [4.01, 7.02, 9.45], [2.65, 8.87, 9.81], [3.99, 10.66, 10.46], [0.02, 6.31, 11.06], [1.36, 8.12, 11.57], [0.0, 10.05, 12.32], [1.53, 11.9, 12.93], [2.75, 7.56, 13.55], [4.12, 9.48, 14.31], [2.75, 11.27, 14.78], [1.21, 6.92, 15.4], [5.5, 8.78, 16.01], [1.37, 10.56, 16.48], [2.75, 6.29, 17.24], [4.28, 8.14, 17.86], [2.75, 10.0, 18.47], [4.12, 11.92, 19.23], [0.0, 7.51, 19.71], [1.21, 9.36, 20.32], [5.5, 11.22, 20.94], [4.12, 6.81, 21.41], [2.75, 8.73, 22.17], [4.28, 10.58, 22.78], [0.0, 6.24, 23.4], [1.37, 8.17, 24.16], [0.0, 9.95, 24.63], [1.21, 11.8, 25.25], [2.79, 7.49, 25.86], [4.14, 9.27, 26.35], [2.71, 11.14, 27.13], [1.45, 6.89, 27.63], [5.42, 8.71, 28.44], [1.36, 10.65, 29.19], [3.02, 6.56, 29.14], [4.1, 8.02, 30.31], [2.72, 9.71, 30.7], [0.93, 0.9, 54.77], [0.01, 11.74, 53.2], [0.93, 0.9, 51.64], [0.02, 11.74, 48.58], [0.94, 0.9, 47.02], [0.02, 11.75, 45.45], [0.93, 0.91, 42.31], [0.01, 11.75, 40.74], [0.93, 0.9, 39.17], [0.01, 11.71, 36.14], [0.93, 0.87, 34.58], [0.01, 11.73, 33.0], [0.93, 4.0, 54.77], [0.01, 2.45, 53.2], [0.93, 4.0, 51.64], [0.02, 2.45, 48.58], [0.94, 4.0, 47.02], [0.02, 2.45, 45.45], [0.93, 4.0, 42.31], [0.01, 2.45, 40.74], [0.93, 4.0, 39.17], [0.01, 2.42, 36.16], [0.93, 3.98, 34.59], [5.48, 2.44, 33.04], [3.68, 2.45, 54.77], [2.76, 0.9, 53.2], [3.68, 2.45, 51.64], [2.76, 0.9, 48.58], [3.69, 2.45, 47.02], [2.76, 0.91, 45.45], [3.68, 2.45, 42.31], [2.76, 0.91, 40.74], [3.68, 2.45, 39.17], [2.76, 0.86, 36.15], [3.67, 2.43, 34.6], [2.77, 0.88, 33.03], [0.93, 7.1, 54.77], [0.01, 5.55, 53.2], [0.93, 7.1, 51.64], [0.02, 5.55, 48.58], [0.94, 7.1, 47.02], [0.02, 5.55, 45.45], [0.93, 7.1, 42.31], [0.01, 5.55, 40.74], [0.93, 7.1, 39.17], [0.0, 5.53, 36.16], [0.93, 7.07, 34.59], [0.0, 5.52, 33.02], [3.68, 5.55, 54.77], [2.76, 4.0, 53.2], [3.68, 5.55, 51.64], [2.76, 4.0, 48.58], [3.69, 5.55, 47.02], [2.76, 4.0, 45.45], [3.68, 5.55, 42.31], [2.76, 4.0, 40.74], [3.68, 5.55, 39.17], [2.75, 3.98, 36.16], [3.68, 5.52, 34.59], [2.75, 3.97, 33.02], [0.93, 10.19, 54.77], [0.01, 8.64, 53.2], [0.93, 10.19, 51.64], [0.02, 8.65, 48.58], [0.94, 10.2, 47.02], [0.02, 8.65, 45.45], [0.93, 10.2, 42.31], [0.01, 8.65, 40.74], [0.93, 10.2, 39.17], [0.01, 8.63, 36.14], [0.93, 10.17, 34.57], [0.03, 8.62, 33.02], [3.68, 8.65, 54.77], [2.76, 7.1, 53.2], [3.68, 8.65, 51.64], [2.76, 7.1, 48.58], [3.69, 8.65, 47.02], [2.76, 7.1, 45.45], [3.68, 8.65, 42.31], [2.76, 7.1, 40.74], [3.68, 8.65, 39.17], [2.76, 7.08, 36.15], [3.68, 8.61, 34.56], [2.74, 7.05, 33.02], [3.68, 11.74, 54.77], [2.76, 10.19, 53.2], [3.68, 11.74, 51.64], [2.76, 10.2, 48.58], [3.69, 11.74, 47.02], [2.76, 10.2, 45.45], [3.68, 11.75, 42.31], [2.76, 10.2, 40.74], [3.68, 11.75, 39.17], [2.76, 10.17, 36.12], [3.68, 11.71, 34.57], [2.75, 10.16, 32.95]], "relaxed_positions_A": [[1.35, 5.67, 6.67], [3.14, 1.22, 7.96], [4.36, 3.29, 7.87], [2.77, 5.02, 8.54], [1.27, 0.83, 9.45], [5.39, 2.67, 9.81], [1.24, 4.46, 10.46], [2.77, 0.12, 11.06], [4.11, 1.92, 11.57], [2.75, 3.85, 12.32], [4.28, 5.71, 12.93], [0.0, 1.36, 13.55], [1.37, 3.29, 14.31], [0.0, 5.07, 14.78], [3.96, 0.73, 15.4], [2.75, 2.58, 16.01], [4.12, 4.37, 16.48], [0.0, 0.1, 17.24], [1.53, 1.95, 17.86], [0.0, 3.8, 18.47], [1.37, 5.73, 19.23], [2.75, 1.32, 19.71], [3.96, 3.17, 20.32], [2.75, 5.02, 20.94], [1.37, 0.61, 21.41], [0.0, 2.54, 22.17], [1.53, 4.39, 22.78], [2.75, 0.05, 23.4], [4.12, 1.97, 24.16], [2.75, 3.76, 24.63], [3.96, 5.61, 25.25], [0.01, 1.27, 25.85], [1.36, 3.06, 26.31], [5.49, 4.97, 27.09], [4.26, 0.64, 27.67], [2.7, 2.48, 28.32], [3.99, 4.52, 29.05], [0.35, 0.28, 29.16], [1.47, 1.81, 30.3], [5.49, 3.29, 29.94], [4.1, 11.86, 6.67], [0.39, 7.41, 7.96], [1.61, 9.48, 7.87], [0.02, 11.21, 8.54], [4.01, 7.02, 9.45], [2.65, 8.87, 9.81], [3.99, 10.66, 10.46], [0.02, 6.31, 11.06], [1.36, 8.12, 11.57], [0.0, 10.05, 12.32], [1.53, 11.9, 12.93], [2.75, 7.56, 13.55], [4.12, 9.48, 14.31], [2.75, 11.27, 14.78], [1.21, 6.92, 15.4], [5.5, 8.78, 16.01], [1.37, 10.56, 16.48], [2.75, 6.29, 17.24], [4.28, 8.14, 17.86], [2.75, 10.0, 18.47], [4.12, 11.92, 19.23], [0.0, 7.51, 19.71], [1.21, 9.36, 20.32], [5.5, 11.22, 20.94], [4.12, 6.81, 21.41], [2.75, 8.73, 22.17], [4.28, 10.58, 22.78], [0.0, 6.24, 23.4], [1.37, 8.17, 24.16], [0.0, 9.95, 24.63], [1.21, 11.8, 25.25], [2.78, 7.49, 25.85], [4.14, 9.27, 26.36], [2.72, 11.14, 27.12], [1.45, 6.9, 27.64], [5.42, 8.72, 28.44], [1.38, 10.65, 29.19], [3.01, 6.55, 29.13], [4.09, 8.01, 30.32], [2.74, 9.71, 30.71], [0.93, 0.87, 54.88], [0.01, 11.71, 53.31], [0.93, 0.87, 51.74], [0.02, 11.71, 48.69], [0.94, 0.87, 47.13], [0.02, 11.71, 45.56], [0.93, 0.87, 42.41], [0.01, 11.71, 40.85], [0.93, 0.87, 39.28], [0.0, 11.71, 36.15], [0.93, 0.87, 34.58], [0.01, 11.72, 33.0], [0.93, 3.97, 54.88], [0.01, 2.42, 53.31], [0.93, 3.97, 51.74], [0.02, 2.42, 48.69], [0.94, 3.97, 47.13], [0.02, 2.42, 45.56], [0.93, 3.97, 42.41], [0.01, 2.42, 40.85], [0.93, 3.97, 39.28], [0.0, 2.41, 36.17], [0.92, 3.97, 34.6], [5.47, 2.43, 33.04], [3.68, 2.42, 54.88], [2.76, 0.87, 53.31], [3.68, 2.42, 51.74], [2.76, 0.87, 48.69], [3.69, 2.42, 47.13], [2.76, 0.87, 45.56], [3.68, 2.42, 42.41], [2.76, 0.87, 40.85], [3.68, 2.42, 39.28], [2.75, 0.85, 36.16], [3.67, 2.42, 34.61], [2.76, 0.87, 33.03], [0.93, 7.06, 54.88], [0.01, 5.51, 53.31], [0.93, 7.06, 51.74], [0.02, 5.52, 48.69], [0.94, 7.06, 47.13], [0.02, 5.52, 45.56], [0.93, 7.07, 42.41], [0.01, 5.52, 40.85], [0.93, 7.07, 39.28], [-0.0, 5.52, 36.16], [0.92, 7.06, 34.6], [-0.0, 5.51, 33.02], [3.68, 5.51, 54.88], [2.76, 3.97, 53.31], [3.68, 5.52, 51.74], [2.76, 3.97, 48.69], [3.69, 5.52, 47.13], [2.76, 3.97, 45.56], [3.68, 5.52, 42.41], [2.76, 3.97, 40.85], [3.68, 5.52, 39.28], [2.74, 3.97, 36.17], [3.67, 5.51, 34.59], [2.75, 3.96, 33.02], [0.93, 10.16, 54.88], [0.01, 8.61, 53.31], [0.93, 10.16, 51.74], [0.02, 8.61, 48.69], [0.94, 10.16, 47.13], [0.02, 8.61, 45.56], [0.93, 10.16, 42.41], [0.01, 8.61, 40.85], [0.93, 10.16, 39.28], [0.0, 8.62, 36.15], [0.93, 10.17, 34.58], [0.02, 8.61, 33.03], [3.68, 8.61, 54.88], [2.76, 7.06, 53.31], [3.68, 8.61, 51.74], [2.76, 7.06, 48.69], [3.69, 8.61, 47.13], [2.76, 7.07, 45.56], [3.68, 8.61, 42.41], [2.76, 7.07, 40.85], [3.68, 8.61, 39.28], [2.76, 7.07, 36.15], [3.68, 8.61, 34.57], [2.74, 7.04, 33.03], [3.68, 11.71, 54.88], [2.76, 10.16, 53.31], [3.68, 11.71, 51.74], [2.76, 10.16, 48.69], [3.69, 11.71, 47.13], [2.76, 10.16, 45.56], [3.68, 11.71, 42.41], [2.76, 10.16, 40.85], [3.68, 11.71, 39.28], [2.76, 10.15, 36.13], [3.68, 11.71, 34.57], [2.75, 10.15, 32.97]], "largest_force_eV_per_A": 0.04}, "run_times": ["structure search with the learned potential PET-MAD and D3 (176 atoms): 254 s on 16 vCPUs (AMD EPYC).", "r²SCAN+rVV10 potentials and edges of a bulk crystal in our DFT code, 2 runs (6 to 8 atoms): 5 s each on 16 vCPUs (AMD EPYC, Intel Xeon).", "HSE06 band edges of a bulk crystal in our DFT code, 2 runs (6 to 8 atoms): 6 to 9 s each on 16 vCPUs (AMD EPYC).", "r²SCAN+rVV10 relaxation of a slab in our DFT code, 5 runs (80 to 176 atoms): 65 to 523 s each on 16 vCPUs (AMD EPYC, Intel Xeon).", "r²SCAN+rVV10 single point of a slab in our DFT code, 5 runs (80 to 176 atoms): 34 to 295 s each on 16 vCPUs (AMD EPYC, Intel Xeon)."]}